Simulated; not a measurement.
{"formula": "Ta6Mo2Rh", "space_group": "C2/m", "property": "orbital make-up of the electronic states", "method": {"name": "r²SCAN, with Löwdin's projections of the states", "program": "our DFT code", "known_error": "In our tests on 61 crystals, our DFT code and VASP agreed within 0.05 eV on a centre and 1 point on a share nine times in ten, but another choice of orbitals often changes a share by 10 to 60% of itself, and typically moves a centre by 0.1 eV, or by 0.3 for an early metal's d and 0.7 for a metal's p."}, "notes": ["Our DFT code projects the states on free atoms' orbitals, made orthogonal by Löwdin's method, and our own script averages over energy, so counts and shares are approximate.", "A shell's centre is the mean energy of the middle 80% of its filled states, over all its element's atoms, and its marks are the means around their 10% and 90% points. Its count includes its share of the bonds, so a formally empty shell has one too.", "Energies are from the Fermi level, and states are counted down to −12 eV, or −17 for Ta 5d and Mo 4d. A shell may have gaps between its marks, so its centre is a mean and needn't be a level. Weight in a distant band can pull a mark far out, and the centre too.", "Densities of states are of both spins, and are converged to about 5%, except beside narrow peaks and in dips. Those at the Fermi level are averaged over about 0.1 eV, so beside a steep edge they take in its tail.", "The rest of the states lies in shells that aren't named, such as most elements' outer s, or in no orbital, as between the atoms. Most metals' empty p shells aren't projected on, so their neighbours' counts and shares take in part of that weight.", "These states are calculated without spin–orbit coupling, which would split Ta 5d."], "values": {"filled_shells": {"Ta 5d": {"electrons_per_atom": 3.9, "centre_eV": -2.31, "lower_mark_eV": -4.5, "upper_mark_eV": -0.7}, "Mo 4d": {"electrons_per_atom": 5.4, "centre_eV": -2.17, "lower_mark_eV": -4.3, "upper_mark_eV": -0.8}, "Rh 4d": {"electrons_per_atom": 8.1, "centre_eV": -3.61, "lower_mark_eV": -4.8, "upper_mark_eV": -1.7}}, "states_at_the_fermi_level_per_eV_per_atom": 0.37, "mean_states_per_eV_per_atom_in_ranges_from_the_fermi_level": {"−1.5 to 0 eV": 1.0, "−0.3 to 0 eV": 0.43, "0 to 0.3 eV": 0.36, "0 to 1.5 eV": 0.69}, "shares_at_the_fermi_level_percent": {"Ta 5d": 57, "Mo 4d": 15, "Rh 4d": 7, "the rest": 21}, "states_at_the_fermi_level_per_eV_per_atom_of_its_element": {"Ta 5d": 0.32, "Mo 4d": 0.25, "Rh 4d": 0.23}}, "structure": {"cell": {"a": 13.395, "b": 4.532, "c": 5.433, "beta": 112.78}, "sites": [["Ta", "4i", 0.1148, 0, 0.5504], ["Ta", "4i", 0.2225, 0, 0.1235], ["Ta", "4i", 0.4469, 0, 0.2173], ["Mo", "4i", 0.3358, 0, 0.6708], ["Rh", "2a", 0, 0, 0]], "relaxed_in": "r²SCAN", "starting_structure": "a guess, made by putting other elements into another crystal's structure, and relaxing or resizing it with learned potentials"}, "ground_state": {"method": "r²SCAN", "program": "our DFT code", "energy_above_hull_meV_per_atom": 0, "magnetic_order": "none"}, "notes_on_the_results": {"notes": ["Within 1.5 eV of the Fermi level the density of states, per eV and atom and averaged over about 0.1 eV, is highest (1.56) at −0.95 eV. Within 1.5 eV of the Fermi level it is lowest (0.35) at +0.10 eV."]}, "run_times": {"this_property": ["Our DFT code, r²SCAN single point with density of states (9 atoms, 448 k-points, 3,328-point k-mesh for the density of states): 57 s on 16 vCPUs (AMD EPYC)."]}}